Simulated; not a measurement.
{"property": "wetting of a surface by a metal: the energies of its first pseudomorphic layers", "metal": "Zn", "substrate": "Ta(110)", "series": ["Whole layers on Ta(110), by the metal", "Whole layers of Zn, by the substrate"], "slab": "The slab was cut from the bulk crystal, and its lowest 2 atoms are held. Its cell has 8 atoms.", "method": "Plane-wave PAW DFT, with a dipole correction, a 17×15 k-mesh and 0.15 eV of Gaussian smearing, from which the energies are extrapolated to none. r²SCAN+rVV10 (cutoff 450 eV) chose the structures. PBEsol (420 eV), rev-vdW-DF2 (420 eV) and RPBE (420 eV) relaxed those again wherever they give a value, with no wider search. Each of these has its own lattice constant. In the DFT code each final energy had a search for lower electronic states with collinear spins, which doesn't try every magnetic order. There is no spin–orbit, zero-point or thermal term, and no vibrations were calculated. The free atom is in each method's lowest state, which needn't be the real atom's.", "search": "Each layer has one atom in the face's smallest cell. It was relaxed from each deep hollow of the best stack so far. Each method then relaxed the best again from a shifted start with no symmetry, while the other places may be saddles. The buried layer began as the first, with its atom and the substrate's top one swapped. The face's smallest cell allows nothing with a longer period, such as a slightly denser or looser layer, a dislocation, a ripple, or an alloy or antiferromagnetic order within a layer, any of which could lie lower. The clean face is unreconstructed too, which favours wetting where the real one reconstructs.", "definitions": "A layer's energy is the best stack's with it less the best without it, for each atom, over the unstrained bulk metal. If the first is negative, a whole layer is lower than large islands on this bare surface, so the metal wets it in equilibrium. If it's positive, this pseudomorphic layer alone doesn't wet.", "known_errors": "This method missed our own mark against measurements. In r²SCAN+rVV10 the first layer's sign gave the observed growth in 29 of 35 pairs, and wrongly said 'wets' in 1 and 'does not wet' in 5, while guessing that metals alone are wetted gets 29. Most of the latter misses are cobalt's. Real growth needn't be in equilibrium, and no nitride or carbide was among those pairs. On twelve of their own faces, metals' layers, which should be zero, were within 0.04 eV of it (about 1% of their cohesive energies). The smallest cell can hold a layer that isn't stable. Growing a stack layer by layer can miss a lower one. ", "layers'_energies_over_the_bulk_metal_eV": {"layer 1": {"r²SCAN+rVV10": -0.55, "PBEsol": -0.51, "rev-vdW-DF2": -0.53, "RPBE": -0.54}, "layer 2": {"r²SCAN+rVV10": 0.04, "PBEsol": 0.03, "rev-vdW-DF2": -0.01, "RPBE": -0.01}, "layer 3": {"r²SCAN+rVV10": 0.06, "PBEsol": 0.05, "rev-vdW-DF2": 0.02, "RPBE": 0.02}}, "agreement_on_the_sign": {"layer 1": "all 4 methods agree", "layer 2": "too close to tell, as a value is within 0.04 eV of zero", "layer 3": "too close to tell, as a value is within 0.04 eV of zero"}, "first_layer's_change_of_the_surface_energy_J_per_m2": {"r²SCAN+rVV10": -1.16, "PBEsol": -1.07, "rev-vdW-DF2": -1.11, "RPBE": -1.1}, "first_layer's_binding_against_free_atoms_eV": {"r²SCAN+rVV10": 2.24, "PBEsol": 2.09, "rev-vdW-DF2": 1.64, "RPBE": 1.28}, "first_layer_buried_under_the_substrate's_top_layer_over_lying_on_it_eV": {"r²SCAN+rVV10": 1.13, "PBEsol": 1.1, "rev-vdW-DF2": 1.12, "RPBE": 1.12}, "free_atom's_unpaired_electrons": {"r²SCAN+rVV10": 0.0, "PBEsol": 0.0, "rev-vdW-DF2": 0.0, "RPBE": 0.0}, "bulk_metal_cohesive_energy_eV": {"r²SCAN+rVV10": 1.69, "PBEsol": 1.58, "rev-vdW-DF2": 1.1, "RPBE": 0.74}, "in_r²SCAN+rVV10": {"surface_cell_ang": [[2.853, 0.0], [1.902, 2.69]], "bulk_metal": "hcp, with a = 2.594 Å and c = 4.880 Å", "principal_strains_of_the_layers_percent": {"against its own hcp (0001)": [27.0, 3.7], "against bcc (110) at the same volume per atom": [7.9, 7.9]}, "clean_slab": {"work_function_eV": 4.94}, "with 1 layer": {"neighbours_beneath_from_the_first_layer_up": ["2 Ta at 2.70 Å, and straight above Ta at a depth of 4.40 Å"], "bader_charges_from_the_first_layer_up_e": [-0.23], "Hirshfeld_moments_from_the_first_layer_up_muB": [0.0], "work_function_eV": 4.51, "atoms_ang": ["Ta 0.000 0.000 2.000", "Ta 0.951 1.345 4.329", "Ta 0.000 0.000 6.642", "Ta 0.951 1.345 8.975", "Ta 0.000 0.000 11.300", "Ta 0.950 1.345 13.640", "Ta -0.001 0.000 15.975", "Ta 0.950 1.345 18.239", "Zn 1.900 2.690 20.377"]}, "with 2 layers": {"neighbours_beneath_from_the_first_layer_up": ["2 Ta at 2.73 Å and 1 Ta at 3.16 Å, and straight above Ta at a depth of 4.45 Å", "1 Zn at 2.61 Å and 2 Zn at 2.67 Å"], "bader_charges_from_the_first_layer_up_e": [-0.23, -0.01], "Hirshfeld_moments_from_the_first_layer_up_muB": [0.0, 0.0], "work_function_eV": 4.67, "atoms_ang": ["Ta 0.000 0.000 2.000", "Ta 0.951 1.345 4.329", "Ta 0.001 0.000 6.642", "Ta 0.952 1.344 8.976", "Ta 0.000 0.000 11.302", "Ta 0.952 1.344 13.642", "Ta 0.001 -0.001 15.965", "Ta 0.956 1.341 18.238", "Zn 1.877 2.707 20.414", "Zn 3.359 3.677 22.417"]}, "with 3 layers": {"neighbours_beneath_from_the_first_layer_up": ["2 Ta at 2.74 Å and 1 Ta at 3.13 Å, and straight above Ta at a depth of 4.47 Å", "1 Zn at 2.61 Å and 2 Zn at 2.65 Å", "1 Zn at 2.60 Å and 2 Zn at 2.69 Å, and straight above Zn at a depth of 3.99 Å"], "top_layer's_other_places_over_this_one_eV": {"1 Zn at 2.61 Å, 1 Zn at 2.72 Å and 1 Zn at 2.73 Å": 0.02}, "bader_charges_from_the_first_layer_up_e": [-0.22, -0.02, 0.0], "Hirshfeld_moments_from_the_first_layer_up_muB": [0.0, 0.0, 0.0], "work_function_eV": 4.6, "atoms_ang": ["Ta 0.000 0.000 2.000", "Ta 0.951 1.345 4.329", "Ta 0.001 -0.001 6.642", "Ta 0.954 1.343 8.976", "Ta 0.003 -0.002 11.303", "Ta 0.955 1.342 13.642", "Ta 0.004 -0.004 15.963", "Ta 0.956 1.340 18.241", "Zn 1.826 2.742 20.432", "Zn 3.286 3.727 22.411", "Zn 6.534 5.463 24.425"]}, "with the buried layer": {"top_atoms_ang": ["Ta 0.952 1.344 13.640", "Ta 0.023 -0.017 15.918", "Zn 1.055 1.271 18.123", "Ta 2.447 2.305 20.326"]}}, "run_times": ["r²SCAN+rVV10 relaxation of a bulk metal in the DFT code, 2 runs (1 to 2 atoms): 10 to 12 s each on 8 vCPUs (AMD EPYC).", "r²SCAN+rVV10 relaxation of a clean slab (8 atoms): 150 s on 16 vCPUs (AMD EPYC).", "r²SCAN+rVV10 relaxation of whole layers, with the search for lower states, in the DFT code, 11 runs (9 to 11 atoms): 313 to 1,617 s each on 8 vCPUs (AMD EPYC, Intel Xeon).", "r²SCAN+rVV10 relaxation of whole layers from a shifted start, with no symmetry, in the DFT code, 4 runs (9 to 11 atoms): 67 to 171 s each on 8 vCPUs (AMD EPYC).", "PBEsol relaxation of a bulk metal in the DFT code, 2 runs (1 to 2 atoms): 8 s each on 8 vCPUs (AMD EPYC).", "PBEsol relaxation of a clean slab (8 atoms): 16 s on 16 vCPUs (AMD EPYC).", "PBEsol relaxation of whole layers, with the search for lower states, in the DFT code, 4 runs (9 to 11 atoms): 158 to 504 s each on 8 vCPUs (AMD EPYC).", "PBEsol relaxation of whole layers from a shifted start, with no symmetry, in the DFT code, 4 runs (9 to 11 atoms): 48 to 286 s each on 8 vCPUs (AMD EPYC).", "rev-vdW-DF2 relaxation of a bulk metal in the DFT code, 2 runs (1 to 2 atoms): 11 to 12 s each on 8 vCPUs (AMD EPYC).", "rev-vdW-DF2 relaxation of a clean slab (8 atoms): 24 s on 16 vCPUs (AMD EPYC).", "rev-vdW-DF2 relaxation of whole layers, with the search for lower states, in the DFT code, 4 runs (9 to 11 atoms): 191 to 366 s each on 8 vCPUs (AMD EPYC).", "rev-vdW-DF2 relaxation of whole layers from a shifted start, with no symmetry, in the DFT code, 4 runs (9 to 11 atoms): 53 to 68 s each on 8 vCPUs (AMD EPYC).", "RPBE relaxation of a bulk metal in the DFT code, 2 runs (1 to 2 atoms): 8 to 9 s each on 8 vCPUs (AMD EPYC).", "RPBE relaxation of a clean slab (8 atoms): 25 s on 16 vCPUs (AMD EPYC).", "RPBE relaxation of whole layers, with the search for lower states, in the DFT code, 4 runs (9 to 11 atoms): 151 to 372 s each on 8 vCPUs (AMD EPYC).", "RPBE relaxation of whole layers from a shifted start, with no symmetry, in the DFT code, 4 runs (9 to 11 atoms): 64 to 131 s each on 8 vCPUs (AMD EPYC).", "r²SCAN+rVV10 single point of a clean slab, with the search for lower states, in the DFT code (8 atoms): 138 s on 16 vCPUs (AMD EPYC).", "r²SCAN+rVV10 states of a free atom in the DFT code (1 atoms): 23 s on 8 vCPUs (AMD EPYC).", "PBEsol single point of a clean slab, with the search for lower states, in the DFT code (8 atoms): 59 s on 16 vCPUs (AMD EPYC).", "PBEsol states of a free atom in the DFT code (1 atoms): 11 s on 8 vCPUs (AMD EPYC).", "rev-vdW-DF2 single point of a clean slab, with the search for lower states, in the DFT code (8 atoms): 64 s on 16 vCPUs (AMD EPYC).", "rev-vdW-DF2 states of a free atom in the DFT code (1 atoms): 14 s on 8 vCPUs (AMD EPYC).", "RPBE single point of a clean slab, with the search for lower states, in the DFT code (8 atoms): 56 s on 16 vCPUs (AMD EPYC).", "RPBE states of a free atom in the DFT code (1 atoms): 7 s on 8 vCPUs (AMD EPYC)."]}